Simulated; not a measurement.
{"material": "P2₁/c XeF₄(100) on F-43m BN(110)", "family": "junctions of semiconductors and insulators", "design": {"substrate": "BN F-43m", "film": "XeF4", "fit": 1}, "method": "One abrupt interface between two stoichiometric slabs in vacuum, at 0 K, with the film strained to the substrate. Indices are on the axes of each space group's standard setting. Each crystal was relaxed beforehand in r²SCAN+rVV10 in VASP. The learned potential PET-MAD ranked its faces and endings, and with D3 chose the arrangement, and but for magnetic metals and some other magnets set the film's thinning and inner displacements and each slab's far face, which DFT holds as they are. r²SCAN+rVV10 in our DFT code (PAW, 480 eV, dipole correction) relaxed up to 6 Å on each side of the interface, and the same atoms of each slab alone, for up to three pairs of endings. The values are those of the pair with the highest work of separation less the cost of its two cuts, which is the potential's less what the bare slabs gain in DFT. Band edges are those of the unstrained bulk crystals in HSE06, plus any spin–orbit shift from r²SCAN in VASP, lined up by the atoms' potentials in each slab's middle, and followed to the interface along any field there.", "check_against_measurements": {"summary": "The valence offsets were compared with published measurements on 103 pairs, whatever face was measured, and the conduction offsets on 40, many of them derived from measured gaps. They were 0.91 and 0.93 eV off (root mean square). Half of the valence offsets were within 0.38 eV, but 19 missed by over 1 eV, and the worst by 3.9 eV. Sorted afterwards, those with a face that is said to be made neutral by a partly filled plane, or with a warning of a field, did no better than predicting no change, and those with a gap of over 6 eV were about 1.2 eV off. The work and the dipole are unchecked. About a fifth of the library was added after this comparison: most of its magnets, ordered alloys and semimetals, every crystal of over 24 atoms, and those with Pr, Nd or a noble gas.", "properties": {"valence offset": {"bar": "missed, with a mean error in a change of 0.92 eV, against a bar of 0.35 and 1.76 for predicting no change", "least_change_taken_as_resolved": "0.95 eV"}, "conduction offset": {"bar": "missed, with a mean error in a change of 0.70 eV, against a bar of 0.35 and 1.42 for predicting no change", "least_change_taken_as_resolved": "0.95 eV"}}}, "known_limit": "Our DFT code often warns that a k-mesh, which is shifted off Γ, lacks the crystal's symmetry. For 107 bulk crystals with that warning, the HSE06 gaps were within 0.1 eV of VASP's. Its effect on the slabs is untested.", "warnings": ["Nothing tests how far the two crystals would react in time, or whether this interface could be grown. Other faces, endings or oxygen contents can give very different values."], "caution": "Some of these results are doubtful; see the notes after them.", "substrate": {"formula": "BN", "space_group": "F-43m", "lattice_lengths_A": [3.611, 3.611, 3.611], "face": "(110)", "cells_in_the_ending": 1, "outer_planes_before_relaxing": "BN, BN at 1.3 Å, BN at 2.6 Å", "on_the_relaxed_bare_face": "each element's outermost atom lies at a depth of 0.0 Å for N and 0.2 Å for B", "hse06_gap_eV": 5.79, "r2scan_rvv10_gap_without_spin_orbit_coupling_eV": 4.96, "spin_orbit_coupling_included": false, "bare_ionisation_energy_eV": 7.96, "bare_electron_affinity_eV": 2.17}, "film": {"formula": "XeF4", "space_group": "P2_1/c", "lattice_lengths_A": [4.811, 5.646, 6.76], "face": "(100)", "cells_in_the_ending": 1, "outer_planes_before_relaxing": "F₂, Xe₂F₂ at 1.6 Å, F₂ at 2.0 Å", "on_the_relaxed_bare_face": "each element's outermost atom lies at a depth of 0.0 Å for F and 1.8 Å for Xe", "note": "The lattice lengths are the unstrained crystal's, and the bare levels the strained film's.", "hse06_gap_eV": 4.65, "r2scan_rvv10_gap_without_spin_orbit_coupling_eV": 3.49, "spin_orbit_coupling_included": true, "bare_ionisation_energy_eV": 9.85, "bare_electron_affinity_eV": 5.2}, "fit": "2 cells of XeF₄(100) on 8 of BN(110), with [01-1] along [3-3-2], in 73.7 Å² and 276 atoms; the film is strained by +0.5% and −3.9% in the plane and +0.3% along its normal", "values": {"valence_offset_eV": -0.4, "conduction_offset_eV": -1.54, "work_of_separation_J_per_m2": 1.6, "shortest_distance_across_A": 1.33, "interface_dipole_eV": 1.49, "alignment": "staggered (type II), with the lower conduction edge in XeF₄ and the higher valence edge in BN"}, "standard_errors": {}, "definitions": {"valence_offset_eV": "The film's valence edge less the substrate's.", "conduction_offset_eV": "The film's conduction edge less the substrate's.", "work_of_separation_J_per_m2": "The energy to part the interface into two relaxed slabs, with the film still strained.", "shortest_distance_across_A": "The shortest distance between an atom of the substrate and one of the film.", "interface_dipole_eV": "How far joining raises the film's levels against the substrate's, from where a common vacuum level puts them."}, "search": ["the learned potential PET-MAD, with D3's dispersion, relaxed 32 placings, and has a work of separation of 1.95 J/m² for this one", "BN ends, before relaxing and in one cell of its face, in BN, BN at 1.3 Å, BN at 2.6 Å", "XeF₄ ends, before relaxing and in one cell of its face, in F₂, Xe₂F₂ at 1.6 Å, F₂ at 2.0 Å"], "other_endings": [], "bonding": "shortest distance across 1.33 Å (F–B, the film's atom first); contacts within 1.17 times their covalent radii and 0.7 Å of both atoms' shortest: F–B 8.1 per nm² at 1.33–1.41 Å", "structure": {"cell_A": [[-7.659, -3.611, 0.0], [5.106, -7.221, 0.0], [0.0, 0.0, 48.0]], "symbols": "B N B N B N B N B N B N B N B N B N B N B N B N B N B N B N B N B N B N B N B N B N B N B N B N B N B N B N B N B N B N B N B N B N B N B N B N B N B N B N B N B N B N B N B N B N B N B N B N B N B N B N B N B N B N B N B N B N B N B N B N B N B N B N B N B N B N B N B N B N B N B N B N B N B N B N B N B N B N B N B N B N B N B N B N B N B N B N B N F F F F Xe Xe F F F F F F F F Xe Xe F F F F F F F F Xe Xe F F F F F F F F Xe Xe F F F F F F F F Xe Xe F F F F F F F F Xe Xe F F F F F F F F Xe Xe F F F F F F F F Xe Xe F F F F F F F F Xe Xe F F F F F F F F Xe Xe F F F F", "substrate_atoms": 176, "positions_from_the_learned_potential_A": [[-0.0, -7.41, 7.09], [1.28, -8.07, 6.87], [-3.83, -1.81, 8.09], [-5.11, -2.69, 8.11], [-5.11, -3.61, 9.43], [1.28, -8.13, 9.42], [-3.83, -1.81, 10.68], [-5.11, -2.71, 10.68], [0.0, -7.22, 11.96], [1.28, -8.12, 11.96], [-3.83, -1.81, 13.24], [-5.11, -2.71, 13.24], [-5.11, -3.61, 14.51], [1.28, -8.12, 14.51], [-3.83, -1.81, 15.79], [-5.11, -2.71, 15.79], [-5.11, -3.62, 17.09], [1.28, -8.13, 17.04], [-3.83, -1.87, 18.41], [-5.1, -2.72, 18.33], [-5.1, -3.84, 19.79], [1.24, -8.09, 19.54], [-2.55, -3.8, 7.09], [-1.28, -4.46, 6.87], [-1.28, -5.42, 8.09], [-2.55, -6.3, 8.11], [-2.55, -7.22, 9.43], [-1.28, -4.51, 9.42], [-1.28, -5.42, 10.68], [-2.55, -6.32, 10.68], [-2.55, -3.61, 11.96], [-1.28, -4.51, 11.96], [-1.28, -5.42, 13.24], [-2.55, -6.32, 13.24], [-2.55, -7.22, 14.51], [-1.28, -4.51, 14.51], [-1.28, -5.42, 15.79], [-2.55, -6.32, 15.79], [-2.56, -7.24, 17.05], [-1.28, -4.52, 17.05], [-1.27, -5.42, 18.39], [-2.55, -6.32, 18.33], [-2.56, -7.42, 19.38], [-1.27, -4.54, 19.56], [2.55, -7.41, 7.09], [-1.28, -0.85, 6.87], [-1.28, -1.81, 8.09], [-2.55, -2.69, 8.11], [-2.55, -3.61, 9.43], [-1.28, -0.9, 9.42], [-1.28, -1.81, 10.68], [-2.55, -2.71, 10.68], [2.55, -7.22, 11.96], [-1.28, -0.9, 11.96], [-1.28, -1.81, 13.24], [-2.55, -2.71, 13.24], [-2.55, -3.61, 14.51], [-1.28, -0.9, 14.51], [-1.28, -1.81, 15.79], [-2.55, -2.71, 15.79], [-2.56, -3.62, 17.09], [-1.28, -0.9, 17.04], [-1.28, -1.85, 18.41], [-2.56, -2.73, 18.34], [-2.54, -3.77, 19.7], [-1.3, -0.87, 19.53], [-0.0, -3.8, 7.09], [1.28, -4.46, 6.87], [1.28, -5.42, 8.09], [-0.0, -6.3, 8.11], [0.0, -7.22, 9.43], [1.28, -4.51, 9.42], [1.28, -5.42, 10.68], [0.0, -6.32, 10.68], [0.0, -3.61, 11.96], [1.28, -4.51, 11.96], [1.28, -5.42, 13.24], [0.0, -6.32, 13.24], [0.0, -7.22, 14.51], [1.28, -4.51, 14.51], [1.28, -5.42, 15.79], [0.0, -6.32, 15.79], [0.01, -7.24, 17.04], [1.28, -4.52, 17.04], [1.3, -5.43, 18.38], [0.01, -6.31, 18.32], [0.02, -7.41, 19.32], [1.3, -4.5, 19.53], [-0.0, -0.19, 7.09], [-6.38, -4.46, 6.87], [1.28, -1.81, 8.09], [-0.0, -2.69, 8.11], [0.0, -3.61, 9.43], [-6.38, -4.51, 9.42], [-6.38, -5.42, 10.68], [0.0, -2.71, 10.68], [0.0, -0.0, 11.96], [-6.38, -4.51, 11.96], [-6.38, -5.42, 13.24], [0.0, -2.71, 13.24], [0.0, -3.61, 14.51], [-6.38, -4.51, 14.51], [1.28, -1.81, 15.79], [0.0, -2.71, 15.79], [-0.0, -3.61, 17.09], [-6.38, -4.52, 17.05], [1.26, -1.85, 18.4], [-0.01, -2.71, 18.31], [0.0, -3.79, 19.76], [-6.39, -4.52, 19.53], [-2.55, -7.41, 7.09], [-1.28, -8.07, 6.87], [-1.28, -9.03, 8.09], [-2.55, -9.91, 8.11], [0.0, -0.0, 9.43], [-1.28, -8.13, 9.42], [-1.28, -9.03, 10.68], [-2.55, -9.93, 10.68], [-2.55, -7.22, 11.96], [-1.28, -8.12, 11.96], [-1.28, -9.03, 13.24], [-2.55, -9.93, 13.24], [5.11, -7.22, 14.51], [-1.28, -8.12, 14.51], [-1.28, -9.03, 15.79], [-2.55, -9.93, 15.79], [0.0, -0.01, 17.08], [-1.27, -8.13, 17.05], [-1.26, -9.11, 18.39], [-2.54, -9.94, 18.33], [-0.01, -0.17, 19.74], [-1.26, -8.06, 19.58], [2.55, -3.8, 7.09], [-3.83, -8.07, 6.87], [3.83, -5.42, 8.09], [2.55, -6.3, 8.11], [2.55, -7.22, 9.43], [-3.83, -8.13, 9.42], [3.83, -5.42, 10.68], [2.55, -6.32, 10.68], [2.55, -3.61, 11.96], [-3.83, -8.12, 11.96], [3.83, -5.42, 13.24], [2.55, -6.32, 13.24], [2.55, -7.22, 14.51], [-3.83, -8.12, 14.51], [3.83, -5.42, 15.79], [2.55, -6.32, 15.79], [2.56, -7.23, 17.08], [-3.83, -8.13, 17.04], [3.84, -5.46, 18.39], [2.57, -6.32, 18.33], [2.52, -7.33, 19.67], [-3.8, -8.09, 19.53], [-5.11, -3.8, 7.09], [-3.83, -4.46, 6.87], [-3.83, -5.42, 8.09], [-5.11, -6.3, 8.11], [2.55, -3.61, 9.43], [-3.83, -4.51, 9.42], [-3.83, -5.42, 10.68], [-5.11, -6.32, 10.68], [-5.11, -3.61, 11.96], [-3.83, -4.51, 11.96], [-3.83, -5.42, 13.24], [-5.11, -6.32, 13.24], [-5.11, -7.22, 14.51], [-3.83, -4.51, 14.51], [-3.83, -5.42, 15.79], [-5.11, -6.32, 15.79], [2.55, -3.62, 17.08], [-3.83, -4.52, 17.05], [-3.84, -5.44, 18.39], [-5.11, -6.33, 18.34], [2.57, -3.75, 19.64], [-3.81, -4.53, 19.55], [-0.82, -1.67, 41.12], [1.22, -6.51, 41.13], [-6.98, -3.37, 39.56], [-4.44, -7.1, 39.65], [1.29, -5.75, 39.33], [-2.55, -7.59, 39.29], [3.18, -6.33, 39.18], [0.63, -2.65, 38.99], [-3.01, -8.18, 37.46], [1.36, -4.93, 37.53], [1.47, -7.74, 37.0], [-0.19, -0.41, 36.96], [3.13, -6.13, 35.47], [-0.77, -8.13, 35.45], [-2.67, -10.34, 35.2], [-5.23, -6.72, 35.21], [-5.91, -3.72, 34.96], [-2.03, -1.71, 34.98], [2.11, -3.95, 33.46], [-2.62, -9.4, 33.47], [0.27, -1.58, 32.93], [2.46, -6.96, 32.91], [-5.75, -3.62, 31.44], [-3.26, -7.42, 31.41], [2.5, -6.02, 31.17], [-1.34, -7.83, 31.17], [4.36, -6.63, 30.92], [0.58, -8.22, 30.94], [-1.66, -8.66, 29.42], [2.55, -5.08, 29.44], [2.89, -8.1, 28.89], [-6.42, -4.45, 28.87], [4.53, -6.52, 27.4], [1.91, -3.11, 27.38], [-6.38, -3.51, 27.13], [-3.83, -7.12, 27.14], [1.87, -5.92, 26.89], [-0.63, -2.1, 26.9], [-4.14, -7.95, 25.34], [-1.24, -9.81, 25.39], [-0.7, -7.42, 24.16], [3.54, -7.15, 25.07], [1.76, -5.98, 23.37], [-2.49, -7.25, 22.09], [3.55, -6.77, 23.09], [-5.67, -6.38, 23.04], [-2.55, -10.16, 20.85], [1.18, -8.63, 22.72], [-5.08, -3.08, 20.93], [2.45, -6.49, 20.81], [-2.1, -7.08, 41.12], [-5.16, -4.7, 41.13], [-0.6, -5.18, 39.56], [-3.16, -1.68, 39.65], [-5.09, -3.94, 39.33], [-1.27, -2.17, 39.29], [-3.2, -4.53, 39.18], [-0.65, -8.07, 38.99], [-1.73, -2.77, 37.46], [-5.03, -3.13, 37.53], [-4.92, -5.94, 37.0], [-1.47, -5.82, 36.96], [-3.26, -4.32, 35.47], [0.51, -2.71, 35.45], [-1.4, -4.92, 35.2], [1.15, -8.53, 35.21], [0.47, -5.52, 34.96], [-3.31, -7.12, 34.98], [-4.27, -2.14, 33.46], [-1.34, -3.98, 33.47], [-1.0, -6.99, 32.93], [-3.93, -5.15, 32.91], [0.64, -5.42, 31.44], [-1.98, -2.01, 31.41], [-3.89, -4.22, 31.17], [-0.06, -2.41, 31.17], [-2.02, -4.82, 30.92], [1.86, -2.81, 30.94], [-0.38, -3.24, 29.42], [-3.83, -3.28, 29.44], [-3.49, -6.29, 28.89], [-0.03, -6.25, 28.87], [-1.85, -4.72, 27.4], [0.63, -8.52, 27.38], [0.01, -5.32, 27.13], [-2.55, -1.71, 27.14], [-4.51, -4.12, 26.89], [-1.91, -7.52, 26.9], [-2.86, -2.42, 25.32], [0.02, -4.44, 25.35], [1.58, -2.3, 24.86], [-2.83, -5.54, 24.67], [-4.49, -3.77, 23.66], [0.22, -0.43, 23.27], [-2.68, -4.26, 23.05], [-0.63, -8.03, 22.24], [-0.87, -4.97, 22.58], [-5.03, -6.55, 20.86], [0.0, -2.94, 20.85], [-2.52, -2.91, 20.82]], "relaxed_positions_A": [[-0.0, -7.41, 7.09], [1.28, -8.07, 6.87], [-3.83, -1.81, 8.09], [-5.11, -2.69, 8.11], [-5.11, -3.61, 9.43], [1.28, -8.13, 9.42], [-3.83, -1.81, 10.68], [-5.11, -2.71, 10.68], [0.0, -7.22, 11.96], [1.28, -8.12, 11.96], [-3.83, -1.81, 13.24], [-5.11, -2.71, 13.24], [-5.11, -3.61, 14.51], [1.28, -8.12, 14.51], [-3.83, -1.81, 15.79], [-5.11, -2.71, 15.79], [-5.1, -3.62, 17.08], [1.27, -8.12, 17.06], [-3.83, -1.86, 18.43], [-5.11, -2.68, 18.29], [-5.1, -4.13, 20.13], [1.21, -8.07, 19.6], [-2.55, -3.8, 7.09], [-1.28, -4.46, 6.87], [-1.28, -5.42, 8.09], [-2.55, -6.3, 8.11], [-2.55, -7.22, 9.43], [-1.28, -4.51, 9.42], [-1.28, -5.42, 10.68], [-2.55, -6.32, 10.68], [-2.55, -3.61, 11.96], [-1.28, -4.51, 11.96], [-1.28, -5.42, 13.24], [-2.55, -6.32, 13.24], [-2.55, -7.22, 14.51], [-1.28, -4.51, 14.51], [-1.28, -5.42, 15.79], [-2.55, -6.32, 15.79], [-2.56, -7.23, 17.05], [-1.28, -4.51, 17.06], [-1.27, -5.37, 18.38], [-2.54, -6.29, 18.36], [-2.57, -7.38, 19.39], [-1.28, -4.49, 19.59], [2.55, -7.41, 7.09], [-1.28, -0.85, 6.87], [-1.28, -1.81, 8.09], [-2.55, -2.69, 8.11], [-2.55, -3.61, 9.43], [-1.28, -0.9, 9.42], [-1.28, -1.81, 10.68], [-2.55, -2.71, 10.68], [2.55, -7.22, 11.96], [-1.28, -0.9, 11.96], [-1.28, -1.81, 13.24], [-2.55, -2.71, 13.24], [-2.55, -3.61, 14.51], [-1.28, -0.9, 14.51], [-1.28, -1.81, 15.79], [-2.55, -2.71, 15.79], [-2.55, -3.6, 17.09], [-1.28, -0.9, 17.06], [-1.3, -1.82, 18.43], [-2.56, -2.7, 18.36], [-2.56, -3.71, 19.75], [-1.31, -0.84, 19.55], [-0.0, -3.8, 7.09], [1.28, -4.46, 6.87], [1.28, -5.42, 8.09], [-0.0, -6.3, 8.11], [0.0, -7.22, 9.43], [1.28, -4.51, 9.42], [1.28, -5.42, 10.68], [0.0, -6.32, 10.68], [0.0, -3.61, 11.96], [1.28, -4.51, 11.96], [1.28, -5.42, 13.24], [0.0, -6.32, 13.24], [0.0, -7.22, 14.51], [1.28, -4.51, 14.51], [1.28, -5.42, 15.79], [0.0, -6.32, 15.79], [0.01, -7.22, 17.05], [1.28, -4.51, 17.05], [1.29, -5.38, 18.37], [0.01, -6.27, 18.34], [0.01, -7.36, 19.32], [1.29, -4.43, 19.53], [-0.0, -0.19, 7.09], [-6.38, -4.46, 6.87], [1.28, -1.81, 8.09], [-0.0, -2.69, 8.11], [0.0, -3.61, 9.43], [-6.38, -4.51, 9.42], [-6.38, -5.42, 10.68], [0.0, -2.71, 10.68], [0.0, 0.0, 11.96], [-6.38, -4.51, 11.96], [-6.38, -5.42, 13.24], [0.0, -2.71, 13.24], [0.0, -3.61, 14.51], [-6.38, -4.51, 14.51], [1.28, -1.81, 15.79], [0.0, -2.71, 15.79], [-0.0, -3.61, 17.08], [-6.39, -4.51, 17.04], [1.28, -1.82, 18.38], [-0.0, -2.68, 18.31], [-0.01, -3.84, 19.94], [-6.39, -4.51, 19.56], [-2.55, -7.41, 7.09], [-1.28, -8.07, 6.87], [-1.28, -9.03, 8.09], [-2.55, -9.91, 8.11], [0.0, -0.0, 9.43], [-1.28, -8.13, 9.42], [-1.28, -9.03, 10.68], [-2.55, -9.93, 10.68], [-2.55, -7.22, 11.96], [-1.28, -8.12, 11.96], [-1.28, -9.03, 13.24], [-2.55, -9.93, 13.24], [5.11, -7.22, 14.51], [-1.28, -8.12, 14.51], [-1.28, -9.03, 15.79], [-2.55, -9.93, 15.79], [-0.0, -0.01, 17.09], [-1.28, -8.12, 17.06], [-1.27, -9.1, 18.41], [-2.55, -9.93, 18.36], [-0.0, -0.15, 19.78], [-1.26, -8.03, 19.61], [2.55, -3.8, 7.09], [-3.83, -8.07, 6.87], [3.83, -5.42, 8.09], [2.55, -6.3, 8.11], [2.55, -7.22, 9.43], [-3.83, -8.13, 9.42], [3.83, -5.42, 10.68], [2.55, -6.32, 10.68], [2.55, -3.61, 11.96], [-3.83, -8.12, 11.96], [3.83, -5.42, 13.24], [2.55, -6.32, 13.24], [2.55, -7.22, 14.51], [-3.83, -8.12, 14.51], [3.83, -5.42, 15.79], [2.55, -6.32, 15.79], [2.55, -7.22, 17.09], [-3.83, -8.13, 17.05], [3.83, -5.44, 18.4], [2.55, -6.3, 18.36], [2.51, -7.27, 19.71], [-3.8, -8.06, 19.55], [-5.11, -3.8, 7.09], [-3.83, -4.46, 6.87], [-3.83, -5.42, 8.09], [-5.11, -6.3, 8.11], [2.55, -3.61, 9.43], [-3.83, -4.51, 9.42], [-3.83, -5.42, 10.68], [-5.11, -6.32, 10.68], [-5.11, -3.61, 11.96], [-3.83, -4.51, 11.96], [-3.83, -5.42, 13.24], [-5.11, -6.32, 13.24], [-5.11, -7.22, 14.51], [-3.83, -4.51, 14.51], [-3.83, -5.42, 15.79], [-5.11, -6.32, 15.79], [2.55, -3.61, 17.08], [-3.83, -4.51, 17.05], [-3.84, -5.4, 18.37], [-5.11, -6.3, 18.34], [2.58, -3.69, 19.7], [-3.83, -4.51, 19.56], [-1.08, -2.31, 41.54], [0.96, -7.15, 41.55], [-7.24, -4.01, 39.98], [-4.69, -7.75, 40.07], [1.03, -6.39, 39.74], [-2.8, -8.23, 39.7], [2.92, -6.98, 39.59], [0.37, -3.3, 39.41], [-3.27, -8.83, 37.87], [1.1, -5.58, 37.94], [1.21, -8.39, 37.41], [-0.45, -1.05, 37.38], [2.87, -6.77, 35.89], [-1.02, -8.77, 35.86], [-2.93, -10.98, 35.62], [-5.49, -7.37, 35.63], [-6.17, -4.36, 35.37], [-2.29, -2.35, 35.39], [1.85, -4.59, 33.87], [-2.88, -10.04, 33.89], [0.02, -2.22, 33.35], [2.2, -7.6, 33.32], [-6.0, -4.26, 31.85], [-3.52, -8.07, 31.83], [2.24, -6.67, 31.58], [-1.6, -8.47, 31.59], [4.11, -7.27, 31.34], [0.33, -8.87, 31.36], [-1.91, -9.3, 29.83], [2.29, -5.73, 29.85], [2.63, -8.74, 29.31], [-6.67, -5.09, 29.29], [4.27, -7.17, 27.81], [1.65, -3.75, 27.79], [-6.63, -4.16, 27.54], [-4.09, -7.77, 27.55], [1.62, -6.57, 27.3], [-0.89, -2.75, 27.32], [-4.4, -8.7, 25.85], [-1.46, -10.48, 25.8], [-0.74, -7.82, 23.91], [3.6, -8.0, 25.19], [2.09, -6.3, 23.71], [-2.36, -7.45, 22.01], [3.78, -7.17, 23.34], [-5.21, -6.67, 23.5], [-2.53, -10.18, 20.91], [1.28, -8.64, 22.63], [-5.1, -3.52, 21.3], [2.46, -6.47, 20.86], [-2.35, -7.73, 41.54], [-5.42, -5.35, 41.55], [-0.85, -5.82, 39.98], [-3.42, -2.33, 40.07], [-5.35, -4.59, 39.74], [-1.53, -2.82, 39.7], [-3.46, -5.17, 39.59], [-0.9, -8.71, 39.41], [-1.99, -3.41, 37.87], [-5.28, -3.77, 37.94], [-5.17, -6.58, 37.41], [-1.72, -6.47, 37.38], [-3.51, -4.97, 35.89], [0.25, -3.35, 35.86], [-1.65, -5.57, 35.62], [0.89, -9.18, 35.63], [0.22, -6.17, 35.37], [-3.57, -7.77, 35.39], [-4.53, -2.79, 33.87], [-1.6, -4.63, 33.89], [-1.26, -7.64, 33.35], [-4.18, -5.8, 33.32], [0.38, -6.07, 31.85], [-2.24, -2.65, 31.83], [-4.14, -4.86, 31.58], [-0.32, -3.05, 31.59], [-2.28, -5.47, 31.34], [1.6, -3.45, 31.36], [-0.64, -3.89, 29.83], [-4.09, -3.92, 29.85], [-3.75, -6.93, 29.31], [-0.29, -6.9, 29.29], [-2.11, -5.36, 27.81], [0.38, -9.17, 27.79], [-0.25, -5.96, 27.54], [-2.81, -2.35, 27.55], [-4.77, -4.76, 27.3], [-2.17, -8.17, 27.32], [-3.15, -3.12, 25.81], [-0.17, -5.11, 25.79], [1.64, -2.72, 25.28], [-3.63, -6.34, 25.0], [-3.75, -3.92, 23.59], [0.39, -0.86, 23.22], [-1.9, -4.52, 23.23], [-0.48, -8.12, 22.01], [-0.06, -5.23, 22.68], [-5.05, -6.52, 20.87], [0.01, -2.98, 20.98], [-2.58, -2.88, 20.84]], "largest_force_eV_per_A": 0.193}, "notes_on_the_results": {"warnings": ["The slab of XeF₄ carries a field, by which its levels are put 0.14 eV lower at the interface than in its middle. The values are less sure for that.", "The joined cell has next to no gap in r²SCAN, so the offsets depend on how the states there are filled.", "The joined cell has rearranged, moving an atom of F in XeF₄ by 2.6 Å, and another search could end elsewhere.", "The crystals have begun to react or mix, and the values include that. These atoms have lost at least half of their shortest bonds to their own crystal, and are bonded to the other: 6 F of XeF₄ (from Xe to B)."]}, "run_times": ["structure search with the learned potential PET-MAD and D3 (276 atoms): 1,127 s on 16 vCPUs (AMD EPYC).", "r²SCAN+rVV10 potentials and edges of a bulk crystal in our DFT code, 2 runs (2 to 10 atoms): 5 to 11 s each on 16 vCPUs (AMD EPYC).", "HSE06 band edges of a bulk crystal in our DFT code, 2 runs (2 to 10 atoms): 6 to 10 s each on 16 vCPUs (AMD EPYC).", "r²SCAN+rVV10 relaxation of a slab in our DFT code, 5 runs (100 to 276 atoms): 174 to 1,674 s each on 16 vCPUs (AMD EPYC).", "r²SCAN+rVV10 single point of a slab in our DFT code, 3 runs (100 to 276 atoms): 72 to 610 s each on 16 vCPUs (AMD EPYC, Intel Xeon)."]}